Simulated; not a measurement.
{"material": "Cmcm Zr₃AlN(001) on I4₁/amd ScPO₄(100)", "family": "metals on semiconductors and insulators", "design": {"substrate": "ScPO4", "film": "Zr3AlN", "fit": 1}, "method": "One abrupt interface between two stoichiometric slabs in vacuum, at 0 K, with the film strained to the substrate. Indices are on the axes of each space group's standard setting. Each crystal was relaxed beforehand in r²SCAN+rVV10 in VASP. The learned potential PET-MAD ranked its faces and endings, and with D3 chose the arrangement, and but for magnetic metals and some other magnets set the film's thinning and inner displacements and each slab's far face, which DFT holds as they are. r²SCAN+rVV10 in our DFT code (PAW, 480 eV, dipole correction) relaxed up to 6 Å on each side of the interface, and the same atoms of each slab alone, for up to three pairs of endings. The values are those of the pair with the highest work of separation less the cost of its two cuts, which is the potential's less what the bare slabs gain in DFT. Band edges are those of the unstrained bulk crystals in HSE06, plus any spin–orbit shift from r²SCAN in VASP, lined up by the atoms' potentials in each slab's middle, and followed to the interface along any field there.", "check_against_measurements": {"summary": "The barriers were compared with published measurements on 249 pairs, whatever face was measured and with a pair's two barriers related by its measured gap, and were 0.45 eV off for electrons and 0.53 for holes (root mean square), with the largest misses on wide gaps. Their differences between two substrates under one metal beat predicting none, though for electrons only narrowly without the gaps of over 5 eV, but those between two metals on one substrate didn't: they were 0.44 eV off against 0.38, though 70% of those measured at 0.2 eV or more had the right sign. The works were compared with those of 62 pairs, mostly from liquid drops on ceramics or glass and then raised by 28% (the median by which the solid metals' calculated surface energies exceed their liquids' measured surface tensions), and were 0.76 J/m² too high on average, most of all on nitrides, SiC and diamond, and their differences were worse than predicting none (1.04 against 0.54 J/m²). The dipole is unchecked. Where two metals' barriers were calculated to differ by 0.65 eV or more, the measured difference was typically a third of that, so a ranking of metals is the calculation's, and may not hold in real contacts. The 25 electron barriers that were calculated at 0.6 eV or less, with 1.5 eV or more for holes, were 0.5 eV too low on average. About a fifth of the library was added after this comparison: most of its magnets, ordered alloys and semimetals, every crystal of over 24 atoms, and those with Pr, Nd or a noble gas. Eleven electron barriers with those metals, seven of them Cr's, were then 0.77 eV off, or 0.43 without Cr on BN, which was 2.2 eV too low. Three more were stopped unfinished.", "properties": {"electron barrier": {"bar": "missed, with an error in a change of substrate of 0.63 eV, against a bar of 0.40 and 1.31 for predicting no change", "least_change_taken_as_resolved": "0.65 eV"}, "hole barrier": {"bar": "missed, with an error in a change of substrate of 0.80 eV, against a bar of 0.40 and 1.71 for predicting no change", "least_change_taken_as_resolved": "0.8 eV"}}, "failed": {"a barrier's change between two metals on one substrate": "an error of 0.44 eV, against a bar of 0.40 and 0.38 for predicting no change", "work of separation": "an error in a change of 1.04 J/m², against a bar of 0.45 and 0.54 for predicting no change"}}, "known_limit": "Against measurements of liquid metals on crystals with a gap, this method's works of separation did worse than predicting no change. They are those of ideal, clean faces, and can be many times the measured ones, above all on diamond, SiC and nitrides.", "warnings": ["Nothing tests how far the two crystals would react in time, or whether this interface could be grown. Other faces, endings or oxygen contents can give very different values."], "substrate": {"formula": "ScPO4", "space_group": "I4_1/amd", "lattice_lengths_A": [6.562, 6.562, 5.797], "face": "(100)", "cells_in_the_ending": 1, "outer_planes_before_relaxing": "O₂, Sc₂P₂O₄ at 1.2 Å, O₂ at 2.4 Å", "on_the_relaxed_bare_face": "each element's outermost atom lies at a depth of 0.0 Å for O, 1.1 Å for P and 1.2 Å for Sc", "hse06_gap_eV": 6.71, "r2scan_rvv10_gap_without_spin_orbit_coupling_eV": 5.22, "spin_orbit_coupling_included": false, "bare_ionisation_energy_eV": 9.12, "bare_electron_affinity_eV": 2.41}, "film": {"formula": "Zr3AlN", "space_group": "Cmcm", "lattice_lengths_A": [3.361, 11.527, 8.983], "face": "(001)", "cells_in_the_ending": 1, "outer_planes_before_relaxing": "ZrAl, Zr at 1.9 Å, N at 2.2 Å, Zr at 2.6 Å", "on_the_relaxed_bare_face": "each element's outermost atom lies at a depth of 0.0 Å for Al, 0.2 Å for Zr and 2.4 Å for N", "note": "The lattice lengths are the unstrained crystal's, and the bare levels the strained film's.", "bare_work_function_eV": 3.89}, "fit": "4 cells of Zr₃AlN(001) on 2 of ScPO₄(100), with [100] along [010], in 76.1 Å² and 204 atoms; the film is strained by +0.6% and −2.4% in the plane and +0.9% along its normal", "values": {"electron_barrier_eV": 1.63, "hole_barrier_eV": 5.08, "work_of_separation_J_per_m2": 1.57, "shortest_distance_across_A": 2.13, "interface_dipole_eV": -0.15}, "standard_errors": {}, "definitions": {"electron_barrier_eV": "The substrate's conduction edge less the Fermi level.", "hole_barrier_eV": "The Fermi level less the substrate's valence edge.", "work_of_separation_J_per_m2": "The energy to part the interface into two relaxed slabs, with the film still strained.", "shortest_distance_across_A": "The shortest distance between an atom of the substrate and one of the film.", "interface_dipole_eV": "How far joining raises the film's levels against the substrate's, from where a common vacuum level puts them."}, "search": ["the learned potential PET-MAD, with D3's dispersion, relaxed 32 placings of 2 pairs of endings, and has a work of separation of 1.69 J/m² for this one", "ScPO₄ ends, before relaxing and in one cell of its face, in O₂, Sc₂P₂O₄ at 1.2 Å, O₂ at 2.4 Å", "Zr₃AlN ends, before relaxing and in one cell of its face, in ZrAl, Zr at 1.9 Å, N at 2.2 Å, Zr at 2.6 Å"], "other_endings": ["in the same DFT with Zr₃AlN ending in Zr, N at 0.4 Å, Zr at 0.8 Å, ZrAl at 2.6 Å, which ranks 0.28 J/m² behind: electron barrier 1.09 eV, hole barrier 5.61 eV, dipole +0.11 eV and work of separation 1.29 J/m², with a bare work function of 3.61 eV for Zr₃AlN and Zr–O nearest across (its joined cell's furthest atom, of O, moved 0.15 Å)"], "bonding": "shortest distance across 2.13 Å (Zr–O, the film's atom first); contacts within 1.17 times their covalent radii and 0.7 Å of both atoms' shortest: Zr–O 7.9 per nm² at 2.13–2.49 Å, Al–Sc 2.6 per nm² at 3.17–3.19 Å", "structure": {"cell_A": [[0.0, 6.562, 0.0], [-11.595, 0.0, 0.0], [0.0, 0.0, 46.08]], "symbols": "O O Sc Sc P P O O O O O O O O Sc Sc P P O O O O O O O O Sc Sc P P O O O O O O O O Sc Sc P P O O O O O O O O Sc Sc P P O O O O O O O O Sc Sc P P O O O O O O O O Sc Sc P P O O O O O O O O Sc Sc P P O O O O O O O O Sc Sc P P O O O O O O O O Sc Sc P P O O O O O O O O Sc Sc P P O O O O O O O O Sc Sc P P O O O O O O Zr N Zr Zr Al Zr N Zr Zr Al Zr N Zr Zr Al Zr N Zr Zr Al Zr N Zr Zr Al Zr N Zr Zr Al Zr N Zr Zr Al Zr N Zr Zr Al Zr N Zr Zr Al Zr N Zr Zr Al Zr N Zr Zr Al Zr N Zr Zr Al", "substrate_atoms": 144, "positions_from_the_learned_potential_A": [[-1.05, 3.28, 6.9], [-0.4, 0.0, 6.9], [-4.44, 6.56, 8.14], [-2.81, 3.28, 8.15], [-5.8, 3.28, 7.98], [-1.45, 6.56, 7.99], [-4.78, 2.11, 7.97], [-2.47, 1.17, 7.97], [-4.78, 4.45, 7.97], [-2.47, 5.39, 7.97], [-0.54, 6.56, 9.27], [-0.91, 3.28, 9.27], [-3.89, 6.56, 10.17], [-3.36, 3.28, 10.17], [-1.43, 3.28, 11.34], [-5.82, 0.0, 11.34], [-2.9, 6.56, 11.36], [-4.34, 3.28, 11.36], [-1.93, 5.37, 11.36], [-5.31, 4.47, 11.36], [-1.93, 1.19, 11.36], [-5.32, 2.09, 11.36], [-3.38, 3.28, 12.54], [-3.87, 0.0, 12.54], [-0.97, 3.28, 13.45], [-0.48, 0.0, 13.45], [-4.35, 0.0, 14.64], [-2.9, 3.28, 14.64], [-5.8, 3.28, 14.64], [-1.45, 0.0, 14.64], [-4.83, 2.1, 14.64], [-2.42, 1.19, 14.64], [-4.83, 4.47, 14.64], [-2.42, 5.38, 14.64], [-0.48, 0.0, 15.82], [-0.97, 3.28, 15.82], [-3.87, 0.0, 16.73], [-3.38, 3.28, 16.73], [-1.45, 3.28, 17.92], [-5.8, 0.0, 17.92], [-2.9, 0.0, 17.92], [-4.35, 3.28, 17.92], [-1.93, 5.38, 17.92], [-5.32, 4.47, 17.92], [-1.93, 1.19, 17.92], [-5.32, 2.1, 17.92], [-3.38, 3.28, 19.11], [-3.87, 0.0, 19.11], [-0.97, 3.28, 20.01], [-0.48, 0.0, 20.01], [-4.34, 0.0, 21.13], [-2.9, 3.28, 21.14], [-5.8, 3.28, 21.2], [-1.45, 0.0, 21.19], [-4.82, 2.1, 21.22], [-2.43, 1.19, 21.22], [-4.82, 4.47, 21.22], [-2.43, 5.38, 21.22], [-0.49, 0.0, 22.39], [-0.98, 3.28, 22.39], [-3.88, 6.56, 23.37], [-3.4, 3.28, 23.36], [-1.46, 3.28, 24.44], [-5.79, 0.0, 24.42], [-2.86, 0.0, 24.51], [-4.38, 3.28, 24.53], [-1.9, 5.37, 24.51], [-5.34, 4.48, 24.56], [-1.9, 1.2, 24.5], [-5.34, 2.09, 24.56], [-3.44, 3.29, 25.78], [-3.73, 0.0, 25.8], [-6.85, 3.28, 6.9], [-6.19, 0.0, 6.9], [-10.24, 6.56, 8.14], [-8.6, 3.28, 8.15], [-0.0, 3.28, 7.98], [-7.24, 6.56, 7.99], [-10.58, 2.11, 7.97], [-8.27, 1.17, 7.97], [-10.58, 4.45, 7.97], [-8.27, 5.39, 7.97], [-6.34, 6.56, 9.27], [-6.7, 3.28, 9.27], [-9.68, 6.56, 10.17], [-9.16, 3.28, 10.17], [-7.22, 3.28, 11.34], [-0.02, 0.0, 11.34], [-8.7, 6.56, 11.36], [-10.14, 3.28, 11.36], [-7.73, 5.37, 11.36], [-11.11, 4.47, 11.36], [-7.73, 1.19, 11.36], [-11.11, 2.09, 11.36], [-9.17, 3.28, 12.54], [-9.67, 0.0, 12.54], [-6.77, 3.28, 13.45], [-6.27, 0.0, 13.45], [-10.15, 0.0, 14.64], [-8.7, 3.28, 14.64], [0.0, 3.28, 14.64], [-7.25, 0.0, 14.64], [-10.62, 2.1, 14.64], [-8.22, 1.19, 14.64], [-10.62, 4.47, 14.64], [-8.22, 5.38, 14.64], [-6.27, 0.0, 15.82], [-6.77, 3.28, 15.82], [-9.67, 0.0, 16.73], [-9.17, 3.28, 16.73], [-7.25, 3.28, 17.92], [0.0, 0.0, 17.92], [-8.7, 0.0, 17.92], [-10.15, 3.28, 17.92], [-7.72, 5.38, 17.92], [-11.12, 4.47, 17.92], [-7.72, 1.19, 17.92], [-11.12, 2.1, 17.92], [-9.17, 3.28, 19.11], [-9.67, 0.0, 19.11], [-6.77, 3.28, 20.01], [-6.27, 0.0, 20.01], [-10.14, 0.0, 21.12], [-8.7, 3.28, 21.13], [-0.0, 3.28, 21.19], [-7.24, 0.0, 21.2], [-10.62, 2.09, 21.21], [-8.21, 1.19, 21.22], [-10.63, 4.47, 21.21], [-8.21, 5.38, 21.22], [-6.25, 0.0, 22.38], [-6.76, 3.28, 22.4], [-9.68, 6.56, 23.28], [-9.19, 3.28, 23.28], [-7.28, 3.28, 24.45], [-11.56, 0.0, 24.4], [-8.66, 0.0, 24.41], [-10.17, 3.28, 24.45], [-7.69, 5.38, 24.4], [-11.14, 4.47, 24.49], [-7.69, 1.19, 24.4], [-11.14, 2.09, 24.49], [-9.2, 3.28, 25.64], [-9.58, 0.0, 25.65], [-2.05, 3.28, 39.18], [-9.25, 6.56, 38.96], [-10.75, 4.92, 38.52], [-3.02, 4.92, 36.62], [-0.66, 3.28, 36.67], [-10.82, 4.92, 34.75], [-9.34, 6.56, 34.38], [-2.07, 3.28, 34.01], [-9.87, 3.28, 32.15], [-0.65, 4.92, 32.12], [-2.08, 3.28, 30.17], [-9.33, 0.0, 29.92], [-10.82, 4.92, 29.56], [-3.14, 4.92, 27.54], [-0.65, 3.28, 27.64], [-7.85, 1.64, 39.18], [-3.45, 4.92, 38.96], [-4.95, 3.28, 38.52], [-8.82, 3.28, 36.62], [-6.45, 1.64, 36.67], [-5.03, 3.28, 34.75], [-3.55, 4.92, 34.38], [-7.87, 1.64, 34.01], [-4.02, 1.64, 32.1], [-6.38, 3.28, 32.15], [-7.86, 1.64, 30.28], [-3.54, 4.92, 29.8], [-5.04, 3.28, 29.5], [-8.84, 3.28, 27.73], [-6.46, 1.65, 27.59], [-2.05, 6.56, 39.18], [-9.25, 3.28, 38.96], [-10.75, 1.64, 38.52], [-3.02, 1.64, 36.62], [-0.66, 6.56, 36.67], [-10.82, 1.64, 34.75], [-9.34, 3.28, 34.38], [-2.07, 6.56, 34.01], [-9.87, 0.0, 32.15], [-0.65, 1.64, 32.12], [-2.08, 0.0, 30.16], [-9.32, 3.28, 29.93], [-10.82, 1.65, 29.56], [-3.15, 1.64, 27.53], [-0.66, 6.56, 27.67], [-7.85, 4.92, 39.18], [-3.45, 1.64, 38.96], [-4.95, 0.0, 38.52], [-8.82, 6.56, 36.62], [-6.45, 4.92, 36.67], [-5.03, 6.56, 34.75], [-3.55, 1.64, 34.38], [-7.87, 4.92, 34.01], [-4.02, 4.92, 32.1], [-6.38, 6.56, 32.14], [-7.86, 4.93, 30.28], [-3.54, 1.64, 29.8], [-5.05, 0.0, 29.5], [-8.92, 0.0, 27.71], [-6.46, 4.9, 27.59]], "relaxed_positions_A": [[-1.05, 3.28, 6.9], [-0.4, 0.0, 6.9], [-4.44, 6.56, 8.14], [-2.81, 3.28, 8.15], [-5.8, 3.28, 7.98], [-1.45, 6.56, 7.99], [-4.78, 2.11, 7.97], [-2.47, 1.17, 7.97], [-4.78, 4.45, 7.97], [-2.47, 5.39, 7.97], [-0.54, 6.56, 9.27], [-0.91, 3.28, 9.27], [-3.89, 6.56, 10.17], [-3.36, 3.28, 10.17], [-1.43, 3.28, 11.34], [-5.82, 0.0, 11.34], [-2.9, 6.56, 11.36], [-4.34, 3.28, 11.36], [-1.93, 5.37, 11.36], [-5.31, 4.47, 11.36], [-1.93, 1.19, 11.36], [-5.32, 2.09, 11.36], [-3.38, 3.28, 12.54], [-3.87, 0.0, 12.54], [-0.97, 3.28, 13.45], [-0.48, 0.0, 13.45], [-4.35, 0.0, 14.64], [-2.9, 3.28, 14.64], [-5.8, 3.28, 14.64], [-1.45, 0.0, 14.64], [-4.83, 2.1, 14.64], [-2.42, 1.19, 14.64], [-4.83, 4.47, 14.64], [-2.42, 5.38, 14.64], [-0.48, 0.0, 15.82], [-0.97, 3.28, 15.82], [-3.87, 0.0, 16.73], [-3.38, 3.28, 16.73], [-1.45, 3.28, 17.92], [-5.8, 0.0, 17.92], [-2.9, 0.0, 17.92], [-4.35, 3.28, 17.92], [-1.93, 5.38, 17.92], [-5.32, 4.47, 17.92], [-1.93, 1.19, 17.92], [-5.32, 2.1, 17.92], [-3.38, 3.28, 19.11], [-3.87, 0.0, 19.11], [-0.97, 3.28, 20.01], [-0.48, 0.0, 20.01], [-4.35, 0.0, 21.2], [-2.89, 3.28, 21.21], [-5.79, 3.28, 21.21], [-1.45, -0.0, 21.21], [-4.81, 2.1, 21.21], [-2.43, 1.18, 21.21], [-4.81, 4.47, 21.21], [-2.43, 5.38, 21.21], [-0.48, 0.0, 22.39], [-0.98, 3.28, 22.39], [-3.91, 6.56, 23.37], [-3.39, 3.28, 23.36], [-1.46, 3.28, 24.53], [-5.8, 0.0, 24.5], [-2.87, 0.0, 24.5], [-4.37, 3.28, 24.54], [-1.92, 5.37, 24.46], [-5.33, 4.48, 24.56], [-1.92, 1.2, 24.46], [-5.33, 2.09, 24.56], [-3.41, 3.28, 25.77], [-3.73, 0.0, 25.79], [-6.85, 3.28, 6.9], [-6.19, 0.0, 6.9], [-10.24, 6.56, 8.14], [-8.6, 3.28, 8.15], [-0.0, 3.28, 7.98], [-7.24, 6.56, 7.99], [-10.58, 2.11, 7.97], [-8.27, 1.17, 7.97], [-10.58, 4.45, 7.97], [-8.27, 5.39, 7.97], [-6.34, 6.56, 9.27], [-6.7, 3.28, 9.27], [-9.68, 6.56, 10.17], [-9.16, 3.28, 10.17], [-7.22, 3.28, 11.34], [-0.02, 0.0, 11.34], [-8.7, 6.56, 11.36], [-10.14, 3.28, 11.36], [-7.73, 5.37, 11.36], [-11.11, 4.47, 11.36], [-7.73, 1.19, 11.36], [-11.11, 2.09, 11.36], [-9.17, 3.28, 12.54], [-9.67, 0.0, 12.54], [-6.77, 3.28, 13.45], [-6.27, 0.0, 13.45], [-10.15, 0.0, 14.64], [-8.7, 3.28, 14.64], [0.0, 3.28, 14.64], [-7.25, 0.0, 14.64], [-10.62, 2.1, 14.64], [-8.22, 1.19, 14.64], [-10.62, 4.47, 14.64], [-8.22, 5.38, 14.64], [-6.27, 0.0, 15.82], [-6.77, 3.28, 15.82], [-9.67, 0.0, 16.73], [-9.17, 3.28, 16.73], [-7.25, 3.28, 17.92], [0.0, 0.0, 17.92], [-8.7, 0.0, 17.92], [-10.15, 3.28, 17.92], [-7.72, 5.38, 17.92], [-11.12, 4.47, 17.92], [-7.72, 1.19, 17.92], [-11.12, 2.1, 17.92], [-9.17, 3.28, 19.11], [-9.67, 0.0, 19.11], [-6.77, 3.28, 20.01], [-6.27, 0.0, 20.01], [-10.16, 0.0, 21.19], [-8.69, 3.28, 21.19], [-0.0, 3.28, 21.2], [-7.24, 0.0, 21.21], [-10.62, 2.09, 21.2], [-8.22, 1.19, 21.21], [-10.62, 4.47, 21.2], [-8.22, 5.38, 21.21], [-6.24, 0.0, 22.38], [-6.76, 3.28, 22.4], [-9.7, 6.56, 23.26], [-9.18, 3.28, 23.27], [-7.28, 3.28, 24.52], [-11.56, 0.0, 24.52], [-8.66, 0.0, 24.38], [-10.17, 3.28, 24.43], [-7.69, 5.38, 24.35], [-11.13, 4.47, 24.46], [-7.69, 1.19, 24.35], [-11.13, 2.09, 24.46], [-9.19, 3.28, 25.62], [-9.55, 0.0, 25.63], [-2.02, 3.28, 39.19], [-9.22, 6.56, 38.97], [-10.72, 4.92, 38.53], [-3.0, 4.92, 36.63], [-0.63, 3.28, 36.68], [-10.8, 4.92, 34.76], [-9.32, 6.56, 34.39], [-2.05, 3.28, 34.02], [-9.85, 3.28, 32.16], [-0.63, 4.92, 32.12], [-2.08, 3.28, 30.17], [-9.33, 0.0, 29.93], [-10.82, 4.92, 29.58], [-3.11, 4.93, 27.56], [-0.63, 3.28, 27.61], [-7.82, 1.64, 39.19], [-3.43, 4.92, 38.97], [-4.93, 3.28, 38.53], [-8.79, 3.28, 36.63], [-6.43, 1.64, 36.68], [-5.0, 3.28, 34.76], [-3.52, 4.92, 34.39], [-7.84, 1.64, 34.02], [-4.0, 1.64, 32.12], [-6.36, 3.28, 32.14], [-7.86, 1.64, 30.27], [-3.53, 4.92, 29.81], [-5.02, 3.28, 29.51], [-8.86, 3.28, 27.72], [-6.49, 1.65, 27.61], [-2.02, 6.56, 39.19], [-9.22, 3.28, 38.97], [-10.72, 1.64, 38.53], [-3.0, 1.64, 36.63], [-0.63, 6.56, 36.68], [-10.8, 1.64, 34.76], [-9.32, 3.28, 34.39], [-2.05, 6.56, 34.02], [-9.84, 0.0, 32.16], [-0.63, 1.64, 32.12], [-2.07, 0.0, 30.17], [-9.33, 3.28, 29.94], [-10.81, 1.64, 29.58], [-3.11, 1.64, 27.56], [-0.62, 6.56, 27.62], [-7.82, 4.92, 39.19], [-3.43, 1.64, 38.97], [-4.93, 0.0, 38.53], [-8.79, 6.56, 36.63], [-6.43, 4.92, 36.68], [-5.0, 6.56, 34.76], [-3.52, 1.64, 34.39], [-7.84, 4.92, 34.02], [-4.0, 4.92, 32.12], [-6.36, 6.56, 32.14], [-7.86, 4.92, 30.27], [-3.53, 1.64, 29.81], [-5.03, 0.0, 29.5], [-8.92, 0.0, 27.71], [-6.49, 4.91, 27.61]], "largest_force_eV_per_A": 0.025}, "run_times": ["structure search with the learned potential PET-MAD and D3 (204 atoms): 520 s on 16 vCPUs (AMD EPYC).", "r²SCAN+rVV10 potentials and edges of a bulk crystal in our DFT code (12 atoms): 5 s on 16 vCPUs (AMD EPYC).", "HSE06 band edges of a bulk crystal in our DFT code (12 atoms): 14 s on 16 vCPUs (AMD EPYC).", "r²SCAN+rVV10 relaxation of a slab in our DFT code, 5 runs (60 to 204 atoms): 67 to 956 s each on 16 vCPUs (AMD EPYC, Intel Xeon).", "r²SCAN+rVV10 single point of a slab in our DFT code, 2 runs (204 atoms): 232 to 346 s each on 60 vCPUs (AMD EPYC, Intel Xeon).", "r²SCAN+rVV10 single point of a slab in our DFT code, 3 runs (60 to 144 atoms): 45 to 246 s each on 16 vCPUs (Intel Xeon)."]}